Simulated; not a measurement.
{"reaction": "W((CH3)3CN)2(N(CH3)2)2 + SiH4 → W((CH3)3CNH)((CH3)3CN)(N(CH3)2)2(SiH3)", "what": "Addition in the gas: the H–SiH3 bond of SiH4 adds across W=(CH3)3CN, with SiH3 going to W.", "abbreviations": {"(CH3)3CN": "tert-butylimido, bound by N"}, "about": "One reaction of two uncharged molecules in the gas. The first is a precursor for atomic layer or chemical vapour deposition, a fragment of one or the product of its earlier exchanges, and the other a co-reactant, etchant, by-product or radical that it may meet. Such reactions run where doses overlap, and are only analogues of those on a surface. The reaction was listed by rule, so the same pair may react faster in another way, and its molecules may never have been made. Each is taken as a monomer, though some, such as BH3 and many of Al's, dimerise. Formulas show which atoms are joined, and no multiple bonds.", "method": {"program": "PySCF 2.15.1, in Gaussian basis sets with density fitting. Elements beyond Kr have scalar-relativistic core potentials, and lighter ones no relativity.", "search": "The learned potential OrbMol-v2 searched each molecule's shapes, conformers and spins. It sought the path from random guesses with the bonds half made, and by drawing the free molecules together, and followed each saddle down on both sides. Isomers of one complex are taken to interconvert freely.", "structures": "The lowest few forms of each molecule and the lowest path's saddles were relaxed in ωB97X-D3(BJ), in def2-TZVP with def2-SVP on C and H. So were that path's intermediates, and the reactants' complex and the deepest one where the potential binds them by over 34 kJ/mol, in one whole spin. That functional also gave the harmonic vibrations (by finite differences), the dipoles, the Mayer bond orders and the Hirshfeld charges, whose free atoms are spherical, spin-restricted Hartree–Fock ones.", "energies": "Single points on those structures in def2-TZVPD, with no counterpoise correction. ωB97M-V is the main method, and each molecule has the spin that is lowest in it. Open shells are unrestricted, and so is a singlet saddle, pair's complex or molecule with a partly filled d shell, where ωB97X-D3(BJ) finds that lower. Those states were tested for stability only in that functional, from which the others start. The d⁰ molecules of Cr, Ru and Os were tested too, unless a doubt says otherwise, but are taken as open shells only where all four functionals prefer that by 8 kJ/mol or more, since exact exchange favours it. Other singlet molecules are restricted and untested. r²SCAN has no exact exchange, and usually puts barriers too low. Spin–orbit coupling is left out, but for the levels of free O, OH and halogen atoms, which are from separate first-order PBE0 runs in our DFT code.", "thermal_terms": "Ideal gases at 1 bar, of rigid rotors with unscaled harmonic vibrations, each in one conformer. The entropy of modes under about 100 cm⁻¹ is damped by Grimme's formula. All the methods share these terms.", "rates": "Transition-state theory from the free reactants over each saddle, with Eckart's tunnelling. That is in series with their meeting, as hard spheres 5 Å across, and with the products' parting, by detailed balance with such a meeting (or for a single product, with its falling apart at kT/h). They're forward rates, in the limit of high pressure, with any complex in a steady state. An error of 10 kJ/mol changes one eightfold at 300 °C. The shared entropies' error can be tenfold too, and isn't in the spread."}, "known_errors": ["Against measurements on small molecules, ωB97M-V missed three of our five marks. Its reaction enthalpies are off by 7 kJ/mol on average (8%) in 27 cases with no transition metal, which passed, and by 20 (24%) in 14 with one, which missed. Its 16 rates of abstraction are off threefold on average, which passed. Its 12 other rates are off twentyfold, and their changes between like cases by 106%, which missed. The worst are its only two of transition metals: Ti(NMe2)4 with NH3 is ten million times too slow, for no known reason, and Fe(CO)4 with H2, which changes spin, 20,000 times too fast. Its 20 activation energies are off by 7 kJ/mol (42%), which missed. In that order CCSD(T), which lacks that Ti case, is off by 6%, 16%, elevenfold, eightfold and 21%. Four more cases have no calculated rate. Nearly all the rates are of silanes and germanes, and none is of Mo, W, Ru, Rh or Ir, nor of an exchange between centres, a silylation, an addition to an oxo or a transfer of O.", "In 47 random cases with a rate, most of them small, a separate search from other random starts gave one over ten times higher in 1 (2%), by 300,000 times, and over ten times lower in 2.", "DFT refines only the potential's lowest saddle for a stage, unless that fails. "], "molecules": {"W((CH3)3CN)2(N(CH3)2)2": {"spin": "singlet", "charges_e": ["W +0.65"], "dipole_D": 0.29, "symmetry_number": 2}, "SiH4": {"spin": "singlet", "reacting_bonds": ["H–Si 1.48 Å, order 0.96"], "dipole_D": 0.0, "symmetry_number": 12}, "W((CH3)3CNH)((CH3)3CN)(N(CH3)2)2(SiH3)": {"search": "This form is from a further search, which started from a minimum that was met in seeking a path to it. It's 1 kJ/mol under the first search's in ωB97M-V, from which the path was sought.", "spin": "singlet", "reacting_bonds": ["W–Si 2.54 Å, order 1.03", "H–N 1.01 Å, order 0.92"], "charges_e": ["W +0.56"], "dipole_D": 2.78, "symmetry_number": 1}}, "the_parted_bond_in_the_product": "H–Si 4.52 Å, order 0.00", "reaction_enthalpy_at_298_K_kJ_mol": {"ωB97M-V": 25.4, "PW6B95-D3(BJ)": 23.0, "PBE0-D3(BJ)": 17.0, "r²SCAN-D4": 23.0, "range": "8.4 kJ/mol, 38% of their mean size", "signs": "agree"}, "of_which_zero_point_kJ_mol": 18.4, "reaction_entropy_at_298_K_J_mol_K": -169.3, "ωB97M-V_reaction_free_energy_at_1_bar_kJ_mol": {"100 °C": 88.0, "200 °C": 103.9, "300 °C": 119.3, "400 °C": 134.4}, "paths": [{"whole_spin": "singlet", "tries": 200, "path": "The lowest found. A lower one may exist.", "stages": [{"saddle_between": "the reactants' complex and the product, by descents in DFT", "imaginary_mode_cm-1": "239i", "enthalpy_over_the_free_reactants_at_298_K_kJ_mol": {"ωB97M-V": 170.4, "PW6B95-D3(BJ)": 158.7, "PBE0-D3(BJ)": 147.4, "r²SCAN-D4": 151.4, "range": "23.0 kJ/mol, 15% of their mean size", "signs": "agree"}, "of_which_zero_point_kJ_mol": 0.8, "entropy_at_298_K_J_mol_K": -146.7, "parting": ["H–Si 2.15 Å, order 0.46"], "forming": ["W–Si 3.66 Å, order 0.19", "H–N 1.14 Å, order 0.58"], "charge_on_the_first_reactants_atoms_e": 0.46, "structure_Å": "W 0.00 0.00 0.00; C 1.24 3.29 -1.04; H 1.40 4.30 -1.45; H 1.83 2.57 -1.63; H 1.60 3.27 0.00; C -0.25 2.92 -1.09; C -1.07 3.86 -0.19; H -2.13 3.58 -0.21; H -0.71 3.81 0.85; H -0.98 4.90 -0.54; C -0.77 2.96 -2.53; H -1.83 2.67 -2.57; H -0.68 3.98 -2.94; H -0.19 2.28 -3.17; N -0.42 1.57 -0.60; C 2.15 -0.08 2.89; H 1.49 0.80 2.95; H 1.55 -0.98 3.08; H 2.91 0.00 3.68; C 2.82 -0.15 1.51; C 3.67 1.10 1.26; H 4.50 1.16 1.98; H 4.08 1.08 0.24; H 3.05 2.01 1.37; C 3.69 -1.41 1.41; H 4.14 -1.48 0.41; H 4.50 -1.39 2.16; H 3.08 -2.32 1.58; N 1.79 -0.24 0.48; C -1.18 -1.04 -2.60; H -1.57 -0.02 -2.62; H -0.48 -1.16 -3.45; H -2.02 -1.75 -2.73; N -0.50 -1.29 -1.34; C 0.06 -2.64 -1.25; H -0.75 -3.39 -1.28; H 0.75 -2.81 -2.09; H 0.63 -2.76 -0.32; C -1.17 -1.55 2.13; H -0.42 -2.21 1.67; H -0.96 -1.51 3.21; H -2.16 -2.00 1.97; N -1.11 -0.21 1.55; C -2.05 0.72 2.15; H -1.99 1.69 1.65; H -1.83 0.85 3.22; H -3.09 0.34 2.05; Si 2.47 -0.16 -2.70; H 3.68 0.41 -3.41; H 2.29 -1.45 -3.48; H 1.38 0.67 -3.39; H 2.22 -0.23 -0.57"}]}], "rates": {"°C": [100, 200, 300, 400], "log10_rate_constant_cm3_per_molecule_and_s": {"ωB97M-V": [-37.9, -32.6, -29.2, -26.7], "PW6B95-D3(BJ)": [-36.3, -31.3, -28.1, -25.8], "PBE0-D3(BJ)": [-34.7, -30.1, -27.1, -24.9], "r²SCAN-D4": [-35.2, -30.5, -27.4, -25.2], "range": [3.2, 2.5, 2.1, 1.8]}, "ωB97M-V_log10_chance_per_collision": [-28.5, -23.3, -19.9, -17.4], "ωB97M-V_limited_at_300_°C_by": "a saddle", "ωB97M-V_tunnelling_factor_at_the_highest_saddle": [1.0, 1.0, 1.0, 1.0]}, "doubts": ["A single product has to lose its energy in collisions, so at a reactor's low pressure the rate can be far lower, or the product may fall apart in another way."], "run_times": ["search over shapes, conformers and spins, with the learned potential OrbMol-v2, 2 runs (47 to 52 atoms): 415 to 465 s each on 16 vCPUs (AMD EPYC).", "ωB97X-D3(BJ) relaxations and vibrations, and single points in four functionals, in PySCF, 3 runs (47 to 52 atoms): 10,201 to 24,721 s each on 32 vCPUs (AMD EPYC).", "search over shapes, conformers and spins, with the learned potential OrbMol-v2 (5 atoms): 13 s on 4 vCPUs (Intel Xeon).", "ωB97X-D3(BJ) relaxations and vibrations, and single points in four functionals, in PySCF (5 atoms): 24 s on 4 vCPUs (AMD EPYC).", "search for a reaction's path, with the learned potential OrbMol-v2 (52 atoms): 6,580 s on 16 vCPUs (AMD EPYC).", "ωB97X-D3(BJ) saddle search and vibrations, and single points in four functionals, in PySCF (52 atoms): 50,446 s on 32 vCPUs (AMD EPYC).", "search for a reaction's path, with the learned potential OrbMol-v2 (52 atoms): 4,136 s on 32 vCPUs (AMD EPYC)."]}